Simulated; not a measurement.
{"series": "Pairs of an interstitial F with a defect on a site of N in wurtzite GaN, at the charge 0", "what_changes": "the partner", "about": "These values are gathered from the members' own records, and the series may have further members that aren't given here. A pair of members is compared in the methods that have both. The methods disagree on it if two put it in opposite orders, each by more than any stated margin, and it's otherwise too close to tell if one is within that margin. Signs are counted likewise. A percentage is null where the mean size is within the margin. Agreement between methods doesn't show that they're right.", "quantities": [{"quantity": "the relaxation volume, in Å³", "methods_and_checks": ["Plane-wave PAW DFT, from supercells' stresses, with each method on its own lattice. Against measurements, and as a share of their mean size, HSE06 missed the volumes of 12 dopants in Si, Ge, GaAs and diamond by 20% on average, the pressure shifts of 16 levels in Si, Ge, GaAs and InP by 19%, and the traceless dipoles of 6 defects in Si and diamond by 26%, with every clear sign right. Most of those levels' shifts are largely the band's own. No other host was checked, and so no oxide or nitride."], "members": [{"member": "O on a site of N", "HSE06": 8.8, "DD-r²SCAN": 8.4, "r²SCAN": 8.6}, {"member": "S on a site of N", "HSE06": 19.8, "DD-r²SCAN": 19.5, "r²SCAN": 20.0}], "agreement": {"margin": 0.7, "all methods": {"on_each_member's_sign": {"agree": 2, "disagree": 0}, "on_each_pair's_order": {"agree": 1, "disagree": 0}}, "DD-r²SCAN against HSE06": {"on_each_member's_sign": {"agree": 2, "disagree": 0}, "on_each_pair's_order": {"agree": 1, "disagree": 0}, "mean_difference": -0.35, "mean_absolute_difference_as_percent_of_the_mean_size": 2.4, "mean_absolute_difference_in_changes_between_members_as_percent_of_their_mean_size": 0.9}, "r²SCAN against HSE06": {"on_each_member's_sign": {"agree": 2, "disagree": 0}, "on_each_pair's_order": {"agree": 1, "disagree": 0}, "mean_difference": 0.0, "mean_absolute_difference_as_percent_of_the_mean_size": 1.4, "mean_absolute_difference_in_changes_between_members_as_percent_of_their_mean_size": 3.6}}}]}